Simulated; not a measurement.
{"material": "R-3m KTbS₂(10-14) on P6₃mc BeO(10-10)", "family": "junctions of semiconductors and insulators", "design": {"substrate": "BeO", "film": "KTbS2", "fit": 1}, "method": "One abrupt interface between two stoichiometric slabs in vacuum, at 0 K, with the film strained to the substrate. Indices are on the axes of each space group's standard setting. Each crystal was relaxed beforehand in r²SCAN+rVV10 in VASP. The learned potential PET-MAD ranked its faces and endings, and with D3 chose the arrangement, and but for magnetic metals and some other magnets set the film's thinning and inner displacements and each slab's far face, which DFT holds as they are. r²SCAN+rVV10 in our DFT code (PAW, 480 eV, dipole correction) relaxed up to 6 Å on each side of the interface, and the same atoms of each slab alone, for up to three pairs of endings. The values are those of the pair with the highest work of separation less the cost of its two cuts, which is the potential's less what the bare slabs gain in DFT. Band edges are those of the unstrained bulk crystals in HSE06, plus any spin–orbit shift from r²SCAN in VASP, lined up by the atoms' potentials in each slab's middle, and followed to the interface along any field there.", "check_against_measurements": {"summary": "The valence offsets were compared with published measurements on 103 pairs, whatever face was measured, and the conduction offsets on 40, many of them derived from measured gaps. They were 0.91 and 0.93 eV off (root mean square). Half of the valence offsets were within 0.38 eV, but 19 missed by over 1 eV, and the worst by 3.9 eV. Sorted afterwards, those with a face that is said to be made neutral by a partly filled plane, or with a warning of a field, did no better than predicting no change, and those with a gap of over 6 eV were about 1.2 eV off. The work and the dipole are unchecked. About a fifth of the library was added after this comparison: most of its magnets, ordered alloys and semimetals, every crystal of over 24 atoms, and those with Pr, Nd or a noble gas.", "properties": {"valence offset": {"bar": "missed, with a mean error in a change of 0.92 eV, against a bar of 0.35 and 1.76 for predicting no change", "least_change_taken_as_resolved": "0.95 eV"}, "conduction offset": {"bar": "missed, with a mean error in a change of 0.70 eV, against a bar of 0.35 and 1.42 for predicting no change", "least_change_taken_as_resolved": "0.95 eV"}}}, "known_limit": "Where our DFT code holds a lanthanide's 4f shell in the core, it uses pslibrary's PAW files with an added f projector. That projector was set by agreement with VASP, so a repeat in VASP isn't wholly independent.", "warnings": ["The 4f electrons of Tb are held in the core, as for a trivalent atom, by pslibrary's PAW files with an added f projector that was set by agreement with VASP.", "Nothing tests how far the two crystals would react in time, or whether this interface could be grown. Other faces, endings or oxygen contents can give very different values."], "substrate": {"formula": "BeO", "space_group": "P6_3mc", "lattice_lengths_A": [2.689, 2.689, 4.366], "face": "(10-10)", "cells_in_the_ending": 1, "outer_planes_before_relaxing": "BeO, BeO at 0.8 Å, BeO at 2.3 Å", "on_the_relaxed_bare_face": "each element's outermost atom lies at a depth of 0.0 Å for O and 0.2 Å for Be", "hse06_gap_eV": 9.59, "r2scan_rvv10_gap_without_spin_orbit_coupling_eV": 8.51, "spin_orbit_coupling_included": false, "bare_ionisation_energy_eV": 8.48, "bare_electron_affinity_eV": -1.11}, "film": {"formula": "KTbS2", "space_group": "R-3m", "lattice_lengths_A": [4.038, 4.038, 21.829], "face": "(10-14)", "cells_in_the_ending": 1, "outer_planes_before_relaxing": "KTbS, S at 0.4 Å, KTbS at 3.1 Å", "on_the_relaxed_bare_face": "each element's outermost atom lies at a depth of 0.0 Å for K, 0.0 Å for S and 0.4 Å for Tb", "note": "The lattice lengths are the unstrained crystal's, and the bare levels the strained film's.", "hse06_gap_eV": 3.14, "r2scan_rvv10_gap_without_spin_orbit_coupling_eV": 2.6, "spin_orbit_coupling_included": true, "bare_ionisation_energy_eV": 5.4, "bare_electron_affinity_eV": 2.26}, "fit": "2 cells of KTbS₂(10-14) on 6 of BeO(10-10), with [1-210] along [1-210], in 70.4 Å² and 224 atoms; the film is strained by +1.0% and −0.1% in the plane and +0.0% along its normal", "values": {"valence_offset_eV": 2.57, "conduction_offset_eV": -3.88, "work_of_separation_J_per_m2": 1.14, "shortest_distance_across_A": 2.25, "interface_dipole_eV": -0.51, "alignment": "straddling (type I), with the lower conduction edge in KTbS₂ and the higher valence edge in KTbS₂"}, "standard_errors": {}, "definitions": {"valence_offset_eV": "The film's valence edge less the substrate's.", "conduction_offset_eV": "The film's conduction edge less the substrate's.", "work_of_separation_J_per_m2": "The energy to part the interface into two relaxed slabs, with the film still strained.", "shortest_distance_across_A": "The shortest distance between an atom of the substrate and one of the film.", "interface_dipole_eV": "How far joining raises the film's levels against the substrate's, from where a common vacuum level puts them."}, "search": ["the learned potential PET-MAD, with D3's dispersion, relaxed 32 placings, and has a work of separation of 1.25 J/m² for this one", "BeO ends, before relaxing and in one cell of its face, in BeO, BeO at 0.8 Å, BeO at 2.3 Å", "KTbS₂ ends, before relaxing and in one cell of its face, in KTbS, S at 0.4 Å, KTbS at 3.1 Å", "the potential has no spin, and was given Y in place of Tb"], "other_endings": [], "bonding": "shortest distance across 2.25 Å (S–Be, the film's atom first); contacts within 1.17 times their covalent radii and 0.7 Å of both atoms' shortest: S–Be 2.8 per nm² at 2.25 Å, Tb–O 4.3 per nm² at 2.33–2.48 Å, K–O 4.3 per nm² at 2.54–2.72 Å, Tb–Be 1.4 per nm² at 2.90 Å, K–Be 4.3 per nm² at 3.03–3.29 Å", "structure": {"cell_A": [[8.066, 0.0, 0.0], [0.0, 8.732, 0.0], [0.0, 0.0, 48.0]], "symbols": "Be O Be O Be O Be O Be O Be O Be O Be O Be O Be O Be O Be O Be O Be O Be O Be O Be O Be O Be O Be O Be O Be O Be O Be O Be O Be O Be O Be O Be O Be O Be O Be O Be O Be O Be O Be O Be O Be O Be O Be O Be O Be O Be O Be O Be O Be O Be O Be O Be O Be O Be O Be O Be O Be O Be O Be O Be O Be O Be O Be O Be O Be O Be O Be O Be O Be O Be O Be O Be O Be O Be O Be O Be O Be O Be O Be O Be O Be O Be O Be O Be O Be O Be O Be O S K Tb S S K Tb S S K Tb S S K Tb S S K Tb S S K Tb S S K Tb S S K Tb S S K Tb S S K Tb S S K Tb S S K Tb S S K Tb S S K Tb S", "substrate_atoms": 168, "positions_from_the_learned_potential_A": [[2.69, 4.23, 6.88], [2.69, 2.74, 6.66], [1.34, 2.2, 7.29], [1.34, 0.54, 7.36], [1.34, 4.35, 8.98], [1.34, 2.72, 8.95], [2.69, 2.19, 9.7], [2.69, 0.54, 9.71], [2.69, 4.37, 11.26], [2.69, 2.72, 11.26], [1.34, 2.18, 12.04], [1.34, 0.53, 12.04], [1.34, 4.37, 13.59], [1.34, 2.72, 13.59], [2.69, 2.18, 14.37], [2.69, 0.53, 14.37], [2.69, 4.37, 15.92], [2.69, 2.72, 15.92], [1.34, 2.18, 16.7], [1.34, 0.53, 16.7], [1.34, 4.37, 18.25], [1.34, 2.72, 18.25], [8.05, 2.17, 18.96], [8.06, 0.54, 19.0], [2.73, 4.37, 20.61], [2.68, 2.74, 20.57], [1.34, 2.06, 21.01], [1.34, 0.57, 21.24], [2.69, 8.59, 6.88], [2.69, 7.11, 6.66], [1.34, 6.56, 7.29], [1.34, 4.9, 7.36], [1.34, 8.72, 8.98], [1.34, 7.09, 8.95], [2.69, 6.56, 9.7], [2.69, 4.9, 9.71], [2.69, 8.73, 11.26], [2.69, 7.08, 11.26], [1.34, 6.55, 12.04], [1.34, 4.9, 12.04], [1.34, 8.73, 13.59], [1.34, 7.08, 13.59], [2.69, 6.55, 14.37], [2.69, 4.9, 14.37], [2.69, 8.73, 15.92], [2.69, 7.08, 15.92], [1.34, 6.55, 16.7], [1.34, 4.9, 16.7], [1.34, 0.0, 18.24], [1.34, 7.08, 18.25], [8.05, 6.55, 18.98], [0.0, 4.9, 19.03], [2.71, 0.02, 20.6], [2.69, 7.08, 20.56], [1.34, 6.47, 21.04], [1.34, 4.94, 21.36], [5.38, 4.23, 6.88], [5.38, 2.74, 6.66], [4.03, 2.2, 7.29], [4.03, 0.54, 7.36], [4.03, 4.35, 8.98], [4.03, 2.72, 8.95], [5.38, 2.19, 9.7], [5.38, 0.54, 9.71], [5.38, 4.37, 11.26], [5.38, 2.72, 11.26], [4.03, 2.18, 12.04], [4.03, 0.53, 12.04], [4.03, 4.37, 13.59], [4.03, 2.72, 13.59], [5.38, 2.18, 14.37], [5.38, 0.53, 14.37], [5.38, 4.37, 15.92], [5.38, 2.72, 15.92], [4.03, 2.18, 16.7], [4.03, 0.53, 16.7], [4.03, 4.37, 18.24], [4.04, 2.72, 18.26], [2.7, 2.17, 18.96], [2.69, 0.54, 19.0], [5.38, 4.37, 20.52], [5.38, 2.72, 20.65], [4.0, 2.09, 21.24], [4.03, 0.57, 21.29], [5.38, 8.59, 6.88], [5.38, 7.11, 6.66], [4.03, 6.56, 7.29], [4.03, 4.9, 7.36], [4.03, 8.72, 8.98], [4.03, 7.09, 8.95], [5.38, 6.56, 9.7], [5.38, 4.9, 9.71], [5.38, 8.73, 11.26], [5.38, 7.08, 11.26], [4.03, 6.55, 12.04], [4.03, 4.9, 12.04], [4.03, 8.73, 13.59], [4.03, 7.08, 13.59], [5.38, 6.55, 14.37], [5.38, 4.9, 14.37], [5.38, 8.73, 15.92], [5.38, 7.08, 15.92], [4.03, 6.55, 16.7], [4.03, 4.9, 16.7], [4.04, 0.0, 18.24], [4.04, 7.08, 18.26], [2.71, 6.55, 18.98], [2.69, 4.9, 19.03], [5.38, 0.01, 20.62], [5.38, 7.08, 20.69], [3.98, 6.5, 21.36], [4.09, 4.89, 21.31], [8.06, 4.23, 6.88], [8.06, 2.74, 6.66], [6.72, 2.2, 7.29], [6.72, 0.54, 7.36], [6.72, 4.35, 8.98], [6.72, 2.72, 8.95], [8.07, 2.19, 9.7], [8.07, 0.54, 9.71], [8.07, 4.37, 11.26], [8.07, 2.72, 11.26], [6.72, 2.18, 12.04], [6.72, 0.53, 12.04], [6.72, 4.37, 13.59], [6.72, 2.72, 13.59], [8.07, 2.18, 14.37], [8.07, 0.53, 14.37], [8.07, 4.37, 15.92], [8.07, 2.72, 15.92], [6.72, 2.18, 16.7], [6.72, 0.53, 16.7], [6.72, 4.37, 18.24], [6.71, 2.72, 18.26], [5.38, 2.15, 19.01], [5.38, 0.53, 19.02], [8.02, 4.37, 20.61], [0.0, 2.74, 20.57], [6.76, 2.09, 21.24], [6.72, 0.57, 21.29], [8.06, 8.59, 6.88], [8.06, 7.11, 6.66], [6.72, 6.56, 7.29], [6.72, 4.9, 7.36], [6.72, 8.72, 8.98], [6.72, 7.09, 8.95], [8.07, 6.56, 9.7], [8.07, 4.9, 9.71], [8.07, 8.73, 11.26], [8.07, 7.08, 11.26], [6.72, 6.55, 12.04], [6.72, 4.9, 12.04], [6.72, 8.73, 13.59], [6.72, 7.08, 13.59], [8.07, 6.55, 14.37], [8.07, 4.9, 14.37], [8.07, 8.73, 15.92], [8.07, 7.08, 15.92], [6.72, 6.55, 16.7], [6.72, 4.9, 16.7], [6.72, 0.0, 18.24], [6.71, 7.08, 18.26], [5.38, 6.55, 19.05], [5.38, 4.91, 19.0], [8.05, 0.02, 20.6], [0.0, 7.08, 20.56], [6.78, 6.49, 21.36], [6.67, 4.9, 21.31], [3.36, 0.18, 41.34], [1.35, 6.38, 41.33], [1.34, 1.92, 40.97], [3.36, 3.85, 41.01], [5.37, 2.05, 38.33], [3.36, 8.28, 38.26], [3.36, 3.98, 38.26], [1.34, 5.84, 38.09], [3.36, 3.97, 35.49], [1.34, 1.49, 35.32], [1.34, 5.85, 35.32], [3.36, 7.74, 35.14], [5.37, 5.88, 32.55], [3.36, 3.39, 32.37], [3.36, 7.76, 32.37], [1.34, 0.91, 32.2], [3.36, 7.78, 29.6], [1.34, 5.3, 29.43], [1.34, 0.93, 29.43], [3.36, 2.82, 29.25], [5.38, 0.93, 26.69], [3.39, 7.17, 26.52], [3.38, 2.82, 26.46], [1.34, 4.69, 26.35], [3.36, 2.8, 23.69], [1.34, 0.29, 23.74], [1.34, 4.76, 23.63], [3.39, 6.64, 23.52], [7.39, 0.18, 41.34], [5.38, 6.38, 41.33], [5.37, 1.92, 40.97], [7.39, 3.85, 41.01], [1.34, 2.05, 38.33], [7.39, 8.28, 38.26], [7.39, 3.98, 38.26], [5.38, 5.84, 38.09], [7.39, 3.97, 35.49], [5.38, 1.49, 35.32], [5.38, 5.85, 35.32], [7.39, 7.74, 35.14], [1.34, 5.88, 32.55], [7.39, 3.39, 32.37], [7.39, 7.76, 32.37], [5.38, 0.91, 32.2], [7.39, 7.78, 29.6], [5.38, 5.3, 29.43], [5.38, 0.93, 29.43], [7.39, 2.82, 29.25], [1.34, 0.94, 26.71], [7.37, 7.16, 26.52], [7.37, 2.82, 26.46], [5.37, 4.67, 26.26], [7.39, 2.8, 23.69], [5.38, 0.31, 23.62], [5.38, 4.71, 23.38], [7.36, 6.64, 23.52]], "relaxed_positions_A": [[2.69, 4.23, 6.88], [2.69, 2.74, 6.66], [1.34, 2.2, 7.29], [1.34, 0.54, 7.36], [1.34, 4.35, 8.98], [1.34, 2.72, 8.95], [2.69, 2.19, 9.7], [2.69, 0.54, 9.71], [2.69, 4.37, 11.26], [2.69, 2.72, 11.26], [1.34, 2.18, 12.04], [1.34, 0.53, 12.04], [1.34, 4.37, 13.59], [1.34, 2.72, 13.59], [2.69, 2.18, 14.37], [2.69, 0.53, 14.37], [2.69, 4.37, 15.92], [2.69, 2.72, 15.92], [1.34, 2.18, 16.7], [1.34, 0.53, 16.7], [1.34, 4.37, 18.26], [1.34, 2.72, 18.25], [8.05, 2.17, 18.98], [8.06, 0.54, 19.0], [2.73, 4.37, 20.63], [2.68, 2.73, 20.58], [1.34, 2.06, 21.06], [1.34, 0.57, 21.26], [2.69, 8.59, 6.88], [2.69, 7.11, 6.66], [1.34, 6.56, 7.29], [1.34, 4.9, 7.36], [1.34, 8.72, 8.98], [1.34, 7.09, 8.95], [2.69, 6.56, 9.7], [2.69, 4.9, 9.71], [2.69, 8.73, 11.26], [2.69, 7.08, 11.26], [1.34, 6.55, 12.04], [1.34, 4.9, 12.04], [1.34, 8.73, 13.59], [1.34, 7.08, 13.59], [2.69, 6.55, 14.37], [2.69, 4.9, 14.37], [2.69, 8.73, 15.92], [2.69, 7.08, 15.92], [1.34, 6.55, 16.7], [1.34, 4.9, 16.7], [1.34, 0.0, 18.25], [1.34, 7.08, 18.25], [8.05, 6.55, 19.0], [0.0, 4.9, 19.03], [2.71, 0.02, 20.63], [2.68, 7.08, 20.56], [1.34, 6.47, 21.09], [1.34, 4.93, 21.37], [5.38, 4.23, 6.88], [5.38, 2.74, 6.66], [4.03, 2.2, 7.29], [4.03, 0.54, 7.36], [4.03, 4.35, 8.98], [4.03, 2.72, 8.95], [5.38, 2.19, 9.7], [5.38, 0.54, 9.71], [5.38, 4.37, 11.26], [5.38, 2.72, 11.26], [4.03, 2.18, 12.04], [4.03, 0.53, 12.04], [4.03, 4.37, 13.59], [4.03, 2.72, 13.59], [5.38, 2.18, 14.37], [5.38, 0.53, 14.37], [5.38, 4.37, 15.92], [5.38, 2.72, 15.92], [4.03, 2.18, 16.7], [4.03, 0.53, 16.7], [4.03, 4.37, 18.25], [4.04, 2.72, 18.26], [2.7, 2.17, 18.98], [2.69, 0.54, 19.0], [5.38, 4.37, 20.54], [5.38, 2.72, 20.66], [4.0, 2.09, 21.26], [4.03, 0.57, 21.3], [5.38, 8.59, 6.88], [5.38, 7.11, 6.66], [4.03, 6.56, 7.29], [4.03, 4.9, 7.36], [4.03, 8.72, 8.98], [4.03, 7.09, 8.95], [5.38, 6.56, 9.7], [5.38, 4.9, 9.71], [5.38, 8.73, 11.26], [5.38, 7.08, 11.26], [4.03, 6.55, 12.04], [4.03, 4.9, 12.04], [4.03, 8.73, 13.59], [4.03, 7.08, 13.59], [5.38, 6.55, 14.37], [5.38, 4.9, 14.37], [5.38, 8.73, 15.92], [5.38, 7.08, 15.92], [4.03, 6.55, 16.7], [4.03, 4.9, 16.7], [4.04, 0.0, 18.26], [4.04, 7.08, 18.26], [2.7, 6.55, 19.0], [2.69, 4.9, 19.03], [5.38, 0.01, 20.64], [5.38, 7.08, 20.69], [3.98, 6.49, 21.37], [4.08, 4.89, 21.32], [8.06, 4.23, 6.88], [8.06, 2.74, 6.66], [6.72, 2.2, 7.29], [6.72, 0.54, 7.36], [6.72, 4.35, 8.98], [6.72, 2.72, 8.95], [8.07, 2.19, 9.7], [8.07, 0.54, 9.71], [8.07, 4.37, 11.26], [8.07, 2.72, 11.26], [6.72, 2.18, 12.04], [6.72, 0.53, 12.04], [6.72, 4.37, 13.59], [6.72, 2.72, 13.59], [8.07, 2.18, 14.37], [8.07, 0.53, 14.37], [8.07, 4.37, 15.92], [8.07, 2.72, 15.92], [6.72, 2.18, 16.7], [6.72, 0.53, 16.7], [6.72, 4.37, 18.25], [6.71, 2.72, 18.26], [5.38, 2.16, 19.03], [5.38, 0.53, 19.02], [8.03, 4.37, 20.63], [0.01, 2.73, 20.58], [6.76, 2.09, 21.26], [6.72, 0.57, 21.3], [8.06, 8.59, 6.88], [8.06, 7.11, 6.66], [6.72, 6.56, 7.29], [6.72, 4.9, 7.36], [6.72, 8.72, 8.98], [6.72, 7.09, 8.95], [8.07, 6.56, 9.7], [8.07, 4.9, 9.71], [8.07, 8.73, 11.26], [8.07, 7.08, 11.26], [6.72, 6.55, 12.04], [6.72, 4.9, 12.04], [6.72, 8.73, 13.59], [6.72, 7.08, 13.59], [8.07, 6.55, 14.37], [8.07, 4.9, 14.37], [8.07, 8.73, 15.92], [8.07, 7.08, 15.92], [6.72, 6.55, 16.7], [6.72, 4.9, 16.7], [6.72, 0.0, 18.26], [6.71, 7.08, 18.26], [5.38, 6.55, 19.07], [5.38, 4.9, 19.0], [8.05, 0.02, 20.63], [0.01, 7.08, 20.56], [6.78, 6.49, 21.37], [6.67, 4.89, 21.32], [3.36, 0.15, 41.4], [1.35, 6.36, 41.39], [1.34, 1.89, 41.03], [3.36, 3.82, 41.06], [5.38, 2.03, 38.39], [3.36, 8.25, 38.32], [3.36, 3.95, 38.32], [1.34, 5.81, 38.15], [3.36, 3.95, 35.55], [1.34, 1.46, 35.37], [1.34, 5.83, 35.37], [3.36, 7.71, 35.2], [5.38, 5.85, 32.6], [3.36, 3.37, 32.43], [3.36, 7.73, 32.43], [1.34, 0.88, 32.25], [3.36, 7.76, 29.66], [1.34, 5.28, 29.48], [1.34, 0.91, 29.48], [3.36, 2.79, 29.31], [5.38, 0.91, 26.73], [3.39, 7.16, 26.57], [3.38, 2.8, 26.53], [1.34, 4.68, 26.41], [3.35, 2.8, 23.71], [1.34, 0.3, 23.79], [1.34, 4.76, 23.69], [3.39, 6.65, 23.54], [7.39, 0.15, 41.4], [5.38, 6.36, 41.39], [5.38, 1.89, 41.03], [7.39, 3.82, 41.06], [1.34, 2.03, 38.39], [7.39, 8.25, 38.32], [7.39, 3.95, 38.32], [5.38, 5.81, 38.15], [7.39, 3.95, 35.55], [5.38, 1.46, 35.37], [5.38, 5.83, 35.37], [7.39, 7.71, 35.2], [1.34, 5.85, 32.6], [7.39, 3.37, 32.43], [7.39, 7.73, 32.43], [5.38, 0.88, 32.25], [7.39, 7.76, 29.66], [5.38, 5.28, 29.48], [5.38, 0.91, 29.48], [7.39, 2.79, 29.31], [1.34, 0.92, 26.75], [7.36, 7.16, 26.57], [7.37, 2.8, 26.53], [5.38, 4.66, 26.29], [7.4, 2.8, 23.71], [5.38, 0.32, 23.65], [5.38, 4.7, 23.42], [7.36, 6.65, 23.54]], "largest_force_eV_per_A": 0.063}, "run_times": ["structure search with the learned potential PET-MAD and D3 (224 atoms): 509 s on 16 vCPUs (AMD EPYC).", "r²SCAN+rVV10 potentials and edges of a bulk crystal in our DFT code, 2 runs (4 atoms): 3 to 4 s each on 16 vCPUs (AMD EPYC).", "HSE06 band edges of a bulk crystal in our DFT code (4 atoms): 4 s on 16 vCPUs (AMD EPYC).", "HSE06 band edges of a bulk crystal in our DFT code (4 atoms): 38 s on 16 vCPUs (Intel Xeon).", "r²SCAN+rVV10 relaxation of a slab in our DFT code, 3 runs (56 to 224 atoms): 40 to 567 s each on 16 vCPUs (Intel Xeon).", "r²SCAN+rVV10 single point of a slab in our DFT code, 3 runs (56 to 224 atoms): 143 to 280 s each on 16 vCPUs (Intel Xeon)."]}